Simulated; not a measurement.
{"material": "C2/c Lu₂SiO₅(10-1) on F-43m InAs(110)", "family": "junctions of semiconductors and insulators", "design": {"substrate": "InAs", "film": "Lu2SiO5", "fit": 1}, "method": "One abrupt interface between two stoichiometric slabs in vacuum, at 0 K, with the film strained to the substrate. Indices are on the axes of each space group's standard setting. Each crystal was relaxed beforehand in r²SCAN+rVV10 in VASP. The learned potential PET-MAD ranked its faces and endings, and with D3 chose the arrangement, and but for magnetic metals and some other magnets set the film's thinning and inner displacements and each slab's far face, which DFT holds as they are. r²SCAN+rVV10 in our DFT code (PAW, 480 eV, dipole correction) relaxed up to 6 Å on each side of the interface, and the same atoms of each slab alone, for up to three pairs of endings. The values are those of the pair with the highest work of separation less the cost of its two cuts, which is the potential's less what the bare slabs gain in DFT. Band edges are those of the unstrained bulk crystals in HSE06, plus any spin–orbit shift from r²SCAN in VASP, lined up by the atoms' potentials in each slab's middle, and followed to the interface along any field there.", "check_against_measurements": {"summary": "The valence offsets were compared with published measurements on 103 pairs, whatever face was measured, and the conduction offsets on 40, many of them derived from measured gaps. They were 0.91 and 0.93 eV off (root mean square). Half of the valence offsets were within 0.38 eV, but 19 missed by over 1 eV, and the worst by 3.9 eV. Sorted afterwards, those with a face that is said to be made neutral by a partly filled plane, or with a warning of a field, did no better than predicting no change, and those with a gap of over 6 eV were about 1.2 eV off. The work and the dipole are unchecked. About a fifth of the library was added after this comparison: most of its magnets, ordered alloys and semimetals, every crystal of over 24 atoms, and those with Pr, Nd or a noble gas.", "properties": {"valence offset": {"bar": "missed, with a mean error in a change of 0.92 eV, against a bar of 0.35 and 1.76 for predicting no change", "least_change_taken_as_resolved": "0.95 eV"}, "conduction offset": {"bar": "missed, with a mean error in a change of 0.70 eV, against a bar of 0.35 and 1.42 for predicting no change", "least_change_taken_as_resolved": "0.95 eV"}}}, "known_limit": "Where our DFT code holds a lanthanide's 4f shell in the core, it uses pslibrary's PAW files with an added f projector. That projector was set by agreement with VASP, so a repeat in VASP isn't wholly independent. Our DFT code often warns that a k-mesh, which is shifted off Γ, lacks the crystal's symmetry. For 107 bulk crystals with that warning, the HSE06 gaps were within 0.1 eV of VASP's. Its effect on the slabs is untested.", "warnings": ["The 4f electrons of Lu are held in the core, as for a trivalent atom, by pslibrary's PAW files with an added f projector that was set by agreement with VASP.", "Only those faces of Lu₂SiO₅ that have small cells were tried, so it may have one of lower energy.", "Nothing tests how far the two crystals would react in time, or whether this interface could be grown. Other faces, endings or oxygen contents can give very different values."], "caution": "Some of these results are doubtful; see the notes after them.", "substrate": {"formula": "InAs", "space_group": "F-43m", "lattice_lengths_A": [6.088, 6.088, 6.088], "face": "(110)", "cells_in_the_ending": 1, "outer_planes_before_relaxing": "InAs, InAs at 2.2 Å", "on_the_relaxed_bare_face": "each element's outermost atom lies at a depth of 0.0 Å for As and 0.7 Å for In", "hse06_gap_eV": 0.29, "r2scan_rvv10_gap_without_spin_orbit_coupling_eV": 0.12, "spin_orbit_coupling_included": true, "bare_ionisation_energy_eV": 5.13, "bare_electron_affinity_eV": 4.84}, "film": {"formula": "Lu2SiO5", "space_group": "C2/c", "lattice_lengths_A": [14.141, 6.564, 10.09], "face": "(10-1)", "cells_in_the_ending": 1, "outer_planes_before_relaxing": "O₄, Lu₂ at 0.4 Å, Si₂O₂ at 1.0 Å, Lu₂O₂ at 1.7 Å", "on_the_relaxed_bare_face": "each element's outermost atom lies at a depth of 0.0 Å for O, 0.7 Å for Lu and 0.8 Å for Si", "note": "The lattice lengths are the unstrained crystal's, and the bare levels the strained film's.", "hse06_gap_eV": 6.52, "r2scan_rvv10_gap_without_spin_orbit_coupling_eV": 5.37, "spin_orbit_coupling_included": true, "bare_ionisation_energy_eV": 8.44, "bare_electron_affinity_eV": 1.92}, "fit": "2 cells of Lu₂SiO₅(10-1) on 6 of InAs(110), with [101] along [001], in 157.2 Å² and 388 atoms; the film is strained by −0.6% and −1.6% in the plane and +0.6% along its normal", "values": {"valence_offset_eV": -2.89, "conduction_offset_eV": 3.34, "work_of_separation_J_per_m2": 0.46, "shortest_distance_across_A": 2.18, "interface_dipole_eV": 0.42, "alignment": "straddling (type I), with the lower conduction edge in InAs and the higher valence edge in InAs"}, "standard_errors": {}, "definitions": {"valence_offset_eV": "The film's valence edge less the substrate's.", "conduction_offset_eV": "The film's conduction edge less the substrate's.", "work_of_separation_J_per_m2": "The energy to part the interface into two relaxed slabs, with the film still strained.", "shortest_distance_across_A": "The shortest distance between an atom of the substrate and one of the film.", "interface_dipole_eV": "How far joining raises the film's levels against the substrate's, from where a common vacuum level puts them."}, "search": ["the learned potential PET-MAD, with D3's dispersion, relaxed 32 placings, and has a work of separation of 0.45 J/m² for this one", "InAs ends, before relaxing and in one cell of its face, in InAs, InAs at 2.2 Å", "Lu₂SiO₅ ends, before relaxing and in one cell of its face, in O₄, Lu₂ at 0.4 Å, Si₂O₂ at 1.0 Å, Lu₂O₂ at 1.7 Å"], "other_endings": [], "bonding": "shortest distance across 2.18 Å (O–In, the film's atom first); contacts within 1.17 times their covalent radii and 0.7 Å of both atoms' shortest: O–In 1.9 per nm² at 2.18–2.35 Å, Lu–As 3.2 per nm² at 2.91–3.35 Å", "structure": {"cell_A": [[0.0, 12.175, 0.0], [-12.914, 0.0, 0.0], [0.0, 0.0, 57.6]], "symbols": "In As In As In As In As In As In As In As In As In As In As In As In As In As In As In As In As In As In As In As In As In As In As In As In As In As In As In As In As In As In As In As In As In As In As In As In As In As In As In As In As In As In As In As In As In As In As In As In As In As In As In As In As In As In As In As In As In As In As In As In As In As In As In As In As In As In As O O O O Lu Lu O O Si Si Lu Lu O O O O O O O O Lu Lu Si Si O O Lu Lu O O O O O O O O Lu Lu O O Si Si Lu Lu O O O O O O O O Lu Lu Si Si O O Lu Lu O O O O O O O O Lu Lu O O Si Si Lu Lu O O O O O O O O Lu Lu Si Si O O Lu Lu O O O O O O O O Lu Lu O O Si Si Lu Lu O O O O O O O O Lu Lu Si Si O O Lu Lu O O O O O O O O Lu Lu O O Si Si Lu Lu O O O O O O O O Lu Lu Si Si O O Lu Lu O O O O O O O O Lu Lu O O Si Si Lu Lu O O O O O O O O Lu Lu Si Si O O Lu Lu O O O O O O O O Lu Lu O O Si Si Lu Lu O O O O O O O O Lu Lu Si Si O O Lu Lu O O O O O O O O Lu Lu O O Si Si Lu Lu O O O O O O O O Lu Lu Si Si O O Lu Lu O O O O", "substrate_atoms": 132, "positions_from_the_learned_potential_A": [[-8.61, 0.43, 7.93], [-6.45, 1.72, 7.2], [-6.45, 3.03, 9.51], [-8.6, 4.55, 9.63], [-8.61, 0.02, 11.78], [-6.45, 1.55, 11.72], [-6.46, 3.04, 13.9], [-8.61, 4.57, 13.9], [-4.3, 6.09, 16.05], [-6.46, 1.52, 16.05], [-6.46, 3.04, 18.2], [-4.3, 4.57, 18.2], [-8.61, 0.0, 20.36], [-6.46, 1.52, 20.36], [-6.46, 3.04, 22.51], [-8.61, 4.57, 22.51], [-8.61, 0.04, 24.6], [-6.46, 1.54, 24.67], [-6.56, 3.08, 26.81], [-8.6, 4.74, 26.94], [-8.78, 0.58, 28.48], [-6.46, 1.62, 29.02], [-8.61, 6.52, 7.93], [-6.45, 7.81, 7.2], [-6.45, 9.12, 9.51], [-8.6, 10.64, 9.63], [-8.61, 6.11, 11.78], [-6.45, 7.64, 11.72], [-6.46, 9.13, 13.9], [-8.61, 10.65, 13.9], [-4.3, 12.18, 16.05], [-6.46, 7.61, 16.05], [-6.46, 9.13, 18.2], [-4.3, 10.65, 18.2], [-8.61, 6.09, 20.36], [-6.46, 7.61, 20.36], [-6.46, 9.13, 22.51], [-8.61, 10.65, 22.51], [-8.58, 6.09, 24.67], [-6.44, 7.62, 24.66], [-6.47, 9.29, 26.7], [-8.68, 10.74, 26.8], [-8.5, 6.62, 28.91], [-6.27, 7.98, 28.93], [-4.3, 0.43, 7.93], [-2.15, 1.72, 7.2], [-2.14, 3.03, 9.51], [-4.3, 4.55, 9.63], [-4.3, 0.02, 11.78], [-2.15, 1.55, 11.72], [-2.15, 3.04, 13.9], [-4.3, 4.57, 13.9], [-0.0, 6.09, 16.05], [-2.15, 1.52, 16.05], [-2.15, 3.04, 18.2], [-0.0, 4.57, 18.2], [-4.3, 0.0, 20.36], [-2.15, 1.52, 20.36], [-2.15, 3.04, 22.51], [-4.3, 4.57, 22.51], [-4.27, 0.03, 24.64], [-2.13, 1.54, 24.7], [-2.09, 2.82, 27.03], [-4.29, 4.36, 26.74], [-4.35, 0.07, 28.81], [-2.07, 1.32, 29.23], [-4.3, 6.52, 7.93], [-2.15, 7.81, 7.2], [-2.14, 9.12, 9.51], [-4.3, 10.64, 9.63], [-4.3, 6.11, 11.78], [-2.15, 7.64, 11.72], [-2.15, 9.13, 13.9], [-4.3, 10.65, 13.9], [-0.0, 12.18, 16.05], [-2.15, 7.61, 16.05], [-2.15, 9.13, 18.2], [-0.0, 10.65, 18.2], [-4.3, 6.09, 20.36], [-2.15, 7.61, 20.36], [-2.15, 9.13, 22.51], [-4.3, 10.65, 22.51], [-4.28, 6.06, 24.65], [-2.18, 7.64, 24.69], [-2.18, 9.0, 26.97], [-4.26, 10.64, 26.76], [-4.32, 6.38, 28.32], [-2.21, 7.54, 29.19], [-12.91, 0.43, 7.93], [-10.76, 1.72, 7.2], [-10.75, 3.03, 9.51], [-12.91, 4.55, 9.63], [-12.91, 0.02, 11.78], [-10.76, 1.55, 11.72], [-10.76, 3.04, 13.9], [0.0, 4.57, 13.9], [-8.61, 6.09, 16.05], [-10.76, 1.52, 16.05], [-10.76, 3.04, 18.2], [-8.61, 4.57, 18.2], [0.0, 0.0, 20.36], [-10.76, 1.52, 20.36], [-10.76, 3.04, 22.51], [0.0, 4.57, 22.51], [-0.02, 12.14, 24.68], [-10.77, 1.52, 24.62], [-10.76, 3.22, 26.61], [-0.08, 4.53, 26.79], [-12.75, 0.07, 28.71], [-10.96, 1.95, 28.85], [-12.91, 6.52, 7.93], [-10.76, 7.81, 7.2], [-10.75, 9.12, 9.51], [-12.91, 10.64, 9.63], [-12.91, 6.11, 11.78], [-10.76, 7.64, 11.72], [-10.76, 9.13, 13.9], [0.0, 10.65, 13.9], [-8.61, 12.18, 16.05], [-10.76, 7.61, 16.05], [-10.76, 9.13, 18.2], [-8.61, 10.65, 18.2], [0.0, 6.09, 20.36], [-10.76, 7.61, 20.36], [-10.76, 9.13, 22.51], [0.0, 10.65, 22.51], [-0.07, 6.09, 24.65], [-10.76, 7.56, 24.61], [-10.74, 9.07, 26.73], [-12.91, 10.51, 26.79], [-12.88, 6.2, 28.78], [-10.82, 7.81, 28.99], [-2.53, 8.31, 50.28], [-2.58, 2.22, 50.28], [-1.33, 5.8, 50.39], [-3.78, 11.89, 50.4], [-2.58, 10.32, 49.65], [-2.54, 4.23, 49.65], [-4.57, 4.74, 49.46], [-7.0, 10.83, 49.46], [-1.68, 7.14, 49.57], [-3.44, 1.05, 49.58], [-6.72, 0.64, 48.74], [-4.85, 6.73, 48.74], [-2.68, 6.54, 48.38], [-2.44, 0.45, 48.38], [-4.77, 1.64, 48.8], [-6.81, 7.73, 48.79], [-7.07, 2.8, 48.08], [-4.5, 8.89, 48.09], [-2.21, 9.89, 47.48], [-2.91, 3.8, 47.48], [-5.07, 3.61, 47.7], [-6.5, 9.7, 47.7], [-3.56, 9.27, 46.81], [-1.55, 3.18, 46.81], [-6.66, 11.83, 46.87], [-4.92, 5.74, 46.88], [-2.61, 5.95, 46.31], [-2.51, 12.04, 46.31], [-4.18, 10.58, 46.11], [-0.94, 4.49, 46.1], [-3.29, 8.05, 45.83], [-1.82, 1.96, 45.83], [-5.12, 3.25, 45.4], [-6.45, 9.33, 45.4], [-4.14, 0.77, 45.05], [-7.44, 6.86, 45.05], [-5.76, 5.37, 44.88], [-5.82, 11.45, 44.88], [-1.6, 11.77, 44.42], [-3.52, 5.68, 44.42], [-4.78, 2.08, 44.35], [-6.79, 8.16, 44.35], [-3.31, 7.76, 43.66], [-1.8, 1.68, 43.66], [-6.07, 1.44, 43.58], [-5.51, 7.52, 43.58], [-1.33, 8.65, 43.17], [-3.79, 2.56, 43.16], [-3.78, 9.83, 43.07], [-1.34, 3.74, 43.07], [-5.51, 4.87, 42.66], [-6.06, 10.96, 42.66], [-1.8, 10.72, 42.58], [-3.32, 4.63, 42.58], [-6.8, 4.23, 41.89], [-4.78, 10.32, 41.89], [-3.52, 6.71, 41.82], [-1.59, 0.63, 41.82], [-5.81, 0.94, 41.36], [-5.76, 7.03, 41.36], [-7.41, 5.55, 41.17], [-4.16, 11.64, 41.18], [-6.46, 3.03, 40.88], [-5.12, 9.12, 40.88], [-1.88, 10.42, 40.4], [-3.23, 4.33, 40.4], [-0.94, 7.9, 40.1], [-4.18, 1.81, 40.1], [-2.53, 0.34, 39.92], [-2.59, 6.42, 39.92], [-4.82, 6.73, 39.46], [-6.75, 0.65, 39.46], [-1.55, 9.22, 39.39], [-3.56, 3.13, 39.39], [-6.54, 2.73, 38.69], [-5.03, 8.82, 38.7], [-2.84, 8.58, 38.62], [-2.28, 2.49, 38.62], [-4.56, 3.62, 38.21], [-7.02, 9.7, 38.2], [-7.01, 4.79, 38.11], [-4.57, 10.88, 38.11], [-2.29, 12.01, 37.7], [-2.83, 5.93, 37.7], [-5.03, 5.68, 37.62], [-6.55, 11.77, 37.62], [-3.57, 11.37, 36.93], [-1.55, 5.28, 36.93], [-6.75, 1.68, 36.86], [-4.82, 7.77, 36.86], [-2.65, 8.05, 36.34], [-2.51, 1.99, 36.36], [-4.2, 0.51, 36.23], [-0.92, 6.6, 36.2], [-3.22, 10.16, 35.93], [-1.87, 4.11, 35.89], [-5.17, 5.34, 35.44], [-6.45, 11.43, 35.42], [-4.13, 2.85, 35.2], [-7.43, 8.95, 34.94], [-5.82, 7.4, 34.85], [-5.82, 1.35, 34.94], [-1.61, 1.76, 34.4], [-3.6, 7.66, 34.38], [-4.73, 4.15, 34.46], [-6.76, 10.31, 34.31], [-3.14, 9.88, 33.72], [-1.72, 3.92, 33.64], [-5.99, 3.4, 33.73], [-5.42, 9.73, 33.58], [-1.26, 10.89, 33.11], [-3.74, 4.73, 33.31], [-3.72, 11.91, 33.2], [-1.42, 5.94, 32.7], [-5.7, 7.29, 32.33], [-6.14, 0.76, 32.7], [-1.87, 0.89, 32.47], [-3.4, 6.79, 32.47], [-6.74, 6.08, 31.88], [-4.73, 0.27, 32.05], [-3.47, 8.84, 31.87], [-1.3, 2.89, 31.86], [-5.85, 2.94, 31.53], [-5.38, 9.29, 31.42], [-8.11, 6.38, 31.03], [-4.01, 1.65, 31.59], [-5.8, 5.0, 31.18], [-4.93, 11.35, 30.85], [-8.99, 8.31, 50.28], [-9.03, 2.22, 50.28], [-7.79, 5.8, 50.39], [-10.24, 11.89, 50.4], [-9.04, 10.32, 49.65], [-8.99, 4.23, 49.65], [-11.03, 4.74, 49.46], [-0.55, 10.83, 49.46], [-8.13, 7.14, 49.57], [-9.9, 1.05, 49.58], [-0.26, 0.64, 48.74], [-11.31, 6.73, 48.74], [-9.13, 6.54, 48.38], [-8.9, 0.45, 48.38], [-11.22, 1.64, 48.8], [-0.35, 7.73, 48.79], [-0.62, 2.8, 48.08], [-10.95, 8.89, 48.09], [-8.66, 9.89, 47.48], [-9.36, 3.8, 47.48], [-11.53, 3.61, 47.7], [-0.04, 9.7, 47.7], [-10.02, 9.27, 46.81], [-8.01, 3.18, 46.81], [-0.2, 11.83, 46.87], [-11.37, 5.74, 46.88], [-9.06, 5.95, 46.31], [-8.97, 12.04, 46.31], [-10.64, 10.58, 46.11], [-7.39, 4.49, 46.1], [-9.75, 8.05, 45.83], [-8.28, 1.96, 45.83], [-11.57, 3.25, 45.4], [-12.91, 9.33, 45.4], [-10.59, 0.77, 45.05], [-0.98, 6.86, 45.05], [-12.21, 5.37, 44.88], [-12.27, 11.45, 44.88], [-8.05, 11.77, 44.42], [-9.98, 5.68, 44.42], [-11.24, 2.08, 44.35], [-0.33, 8.16, 44.35], [-9.77, 7.76, 43.66], [-8.26, 1.68, 43.66], [-12.53, 1.44, 43.58], [-11.97, 7.52, 43.58], [-7.79, 8.65, 43.17], [-10.24, 2.56, 43.16], [-10.24, 9.83, 43.07], [-7.8, 3.74, 43.07], [-11.97, 4.87, 42.66], [-12.52, 10.96, 42.66], [-8.26, 10.72, 42.58], [-9.77, 4.63, 42.58], [-0.34, 4.23, 41.89], [-11.24, 10.32, 41.89], [-9.98, 6.71, 41.82], [-8.05, 0.63, 41.82], [-12.27, 0.94, 41.36], [-12.22, 7.03, 41.36], [-0.96, 5.55, 41.17], [-10.62, 11.64, 41.18], [-0.0, 3.03, 40.88], [-11.57, 9.12, 40.88], [-8.34, 10.42, 40.4], [-9.69, 4.33, 40.4], [-7.39, 7.9, 40.1], [-10.64, 1.81, 40.1], [-8.99, 0.34, 39.92], [-9.05, 6.42, 39.92], [-11.28, 6.73, 39.46], [-0.29, 0.65, 39.46], [-8.01, 9.22, 39.39], [-10.02, 3.13, 39.39], [-0.09, 2.73, 38.69], [-11.49, 8.82, 38.7], [-9.3, 8.58, 38.62], [-8.74, 2.49, 38.62], [-11.02, 3.62, 38.21], [-0.56, 9.7, 38.2], [-0.55, 4.79, 38.11], [-11.03, 10.88, 38.11], [-8.74, 12.01, 37.7], [-9.29, 5.93, 37.7], [-11.49, 5.68, 37.62], [-0.09, 11.77, 37.62], [-10.02, 11.37, 36.93], [-8.01, 5.28, 36.93], [-0.3, 1.68, 36.86], [-11.28, 7.77, 36.86], [-9.02, 8.08, 36.43], [-9.0, 1.97, 36.41], [-10.67, 0.49, 36.21], [-7.36, 6.62, 36.27], [-9.64, 10.17, 35.95], [-8.36, 4.08, 35.94], [-11.48, 5.37, 35.46], [-12.89, 11.41, 35.39], [-10.63, 2.84, 35.15], [-1.09, 8.96, 34.88], [-12.16, 7.49, 34.92], [-12.32, 1.38, 34.92], [-8.11, 1.62, 34.47], [-9.89, 7.7, 34.54], [-11.13, 4.2, 34.43], [-0.31, 10.28, 34.27], [-9.63, 9.8, 33.77], [-8.14, 3.76, 33.75], [-12.45, 3.66, 33.65], [-11.9, 9.55, 33.63], [-7.78, 10.82, 33.16], [-10.07, 4.58, 33.25], [-10.3, 11.67, 32.94], [-7.47, 5.84, 33.36], [-11.79, 6.6, 32.96], [-12.57, 0.93, 32.69], [-8.41, 0.78, 32.57], [-9.61, 6.7, 32.68], [-0.08, 6.4, 31.88], [-11.3, 0.26, 31.93], [-9.87, 8.7, 31.97], [-7.88, 2.75, 31.92], [-12.18, 3.13, 31.53], [-11.74, 9.3, 31.35], [-0.3, 7.85, 31.23], [-10.42, 1.59, 31.61], [-12.53, 5.22, 30.81], [-11.84, 11.42, 30.75]], "relaxed_positions_A": [[-8.61, 0.43, 7.93], [-6.45, 1.72, 7.2], [-6.45, 3.03, 9.51], [-8.6, 4.55, 9.63], [-8.61, 0.02, 11.78], [-6.45, 1.55, 11.72], [-6.46, 3.04, 13.9], [-8.61, 4.57, 13.9], [-4.3, 6.09, 16.05], [-6.46, 1.52, 16.05], [-6.46, 3.04, 18.2], [-4.3, 4.57, 18.2], [-8.61, 0.0, 20.36], [-6.46, 1.52, 20.36], [-6.46, 3.04, 22.51], [-8.61, 4.57, 22.51], [-8.61, 0.03, 24.61], [-6.46, 1.54, 24.67], [-6.55, 3.07, 26.83], [-8.6, 4.72, 26.96], [-8.76, 0.52, 28.5], [-6.46, 1.6, 29.03], [-8.61, 6.52, 7.93], [-6.45, 7.81, 7.2], [-6.45, 9.12, 9.51], [-8.6, 10.64, 9.63], [-8.61, 6.11, 11.78], [-6.45, 7.64, 11.72], [-6.46, 9.13, 13.9], [-8.61, 10.65, 13.9], [-4.3, 12.18, 16.05], [-6.46, 7.61, 16.05], [-6.46, 9.13, 18.2], [-4.3, 10.65, 18.2], [-8.61, 6.09, 20.36], [-6.46, 7.61, 20.36], [-6.46, 9.13, 22.51], [-8.61, 10.65, 22.51], [-8.58, 6.07, 24.69], [-6.44, 7.61, 24.66], [-6.44, 9.27, 26.71], [-8.67, 10.71, 26.79], [-8.5, 6.62, 28.94], [-6.28, 7.99, 28.96], [-4.3, 0.43, 7.93], [-2.15, 1.72, 7.2], [-2.14, 3.03, 9.51], [-4.3, 4.55, 9.63], [-4.3, 0.02, 11.78], [-2.15, 1.55, 11.72], [-2.15, 3.04, 13.9], [-4.3, 4.57, 13.9], [0.0, 6.09, 16.05], [-2.15, 1.52, 16.05], [-2.15, 3.04, 18.2], [0.0, 4.57, 18.2], [-4.3, 0.0, 20.36], [-2.15, 1.52, 20.36], [-2.15, 3.04, 22.51], [-4.3, 4.57, 22.51], [-4.27, 0.03, 24.65], [-2.13, 1.54, 24.68], [-2.09, 2.82, 27.01], [-4.28, 4.38, 26.76], [-4.33, 0.09, 28.82], [-2.08, 1.39, 29.25], [-4.3, 6.52, 7.93], [-2.15, 7.81, 7.2], [-2.14, 9.12, 9.51], [-4.3, 10.64, 9.63], [-4.3, 6.11, 11.78], [-2.15, 7.64, 11.72], [-2.15, 9.13, 13.9], [-4.3, 10.65, 13.9], [0.0, 12.18, 16.05], [-2.15, 7.61, 16.05], [-2.15, 9.13, 18.2], [0.0, 10.65, 18.2], [-4.3, 6.09, 20.36], [-2.15, 7.61, 20.36], [-2.15, 9.13, 22.51], [-4.3, 10.65, 22.51], [-4.28, 6.06, 24.66], [-2.17, 7.62, 24.67], [-2.18, 8.99, 26.94], [-4.24, 10.64, 26.77], [-4.31, 6.39, 28.37], [-2.2, 7.6, 29.19], [-12.91, 0.43, 7.93], [-10.76, 1.72, 7.2], [-10.75, 3.03, 9.51], [-12.91, 4.55, 9.63], [-12.91, 0.02, 11.78], [-10.76, 1.55, 11.72], [-10.76, 3.04, 13.9], [0.0, 4.57, 13.9], [-8.61, 6.09, 16.05], [-10.76, 1.52, 16.05], [-10.76, 3.04, 18.2], [-8.61, 4.57, 18.2], [0.0, 0.0, 20.36], [-10.76, 1.52, 20.36], [-10.76, 3.04, 22.51], [0.0, 4.57, 22.51], [-0.02, 12.15, 24.68], [-10.77, 1.52, 24.62], [-10.75, 3.18, 26.65], [-0.07, 4.52, 26.79], [-12.76, 0.12, 28.7], [-10.9, 1.93, 28.91], [-12.91, 6.52, 7.93], [-10.76, 7.81, 7.2], [-10.75, 9.12, 9.51], [-12.91, 10.64, 9.63], [-12.91, 6.11, 11.78], [-10.76, 7.64, 11.72], [-10.76, 9.13, 13.9], [0.0, 10.65, 13.9], [-8.61, 12.18, 16.05], [-10.76, 7.61, 16.05], [-10.76, 9.13, 18.2], [-8.61, 10.65, 18.2], [0.0, 6.09, 20.36], [-10.76, 7.61, 20.36], [-10.76, 9.13, 22.51], [0.0, 10.65, 22.51], [-0.05, 6.08, 24.66], [-10.76, 7.55, 24.61], [-10.75, 9.06, 26.74], [-12.92, 10.53, 26.8], [-12.89, 6.21, 28.79], [-10.82, 7.8, 29.01], [-2.54, 8.34, 50.24], [-2.58, 2.25, 50.24], [-1.34, 5.83, 50.36], [-3.79, 11.92, 50.37], [-2.59, 10.35, 49.62], [-2.54, 4.26, 49.62], [-4.57, 4.77, 49.43], [-7.01, 10.86, 49.43], [-1.68, 7.17, 49.54], [-3.44, 1.08, 49.54], [-6.73, 0.67, 48.7], [-4.86, 6.76, 48.7], [-2.68, 6.57, 48.34], [-2.45, 0.48, 48.35], [-4.77, 1.67, 48.76], [-6.81, 7.76, 48.75], [-7.08, 2.83, 48.05], [-4.5, 8.92, 48.05], [-2.21, 9.92, 47.44], [-2.91, 3.83, 47.44], [-5.08, 3.63, 47.66], [-6.51, 9.72, 47.66], [-3.57, 9.29, 46.78], [-1.56, 3.2, 46.78], [-6.67, 11.86, 46.84], [-4.92, 5.77, 46.84], [-2.61, 5.98, 46.27], [-2.52, 12.06, 46.28], [-4.19, 10.61, 46.07], [-0.94, 4.52, 46.07], [-3.3, 8.07, 45.79], [-1.83, 1.98, 45.79], [-5.12, 3.28, 45.37], [-6.46, 9.36, 45.37], [-4.14, 0.8, 45.01], [-7.44, 6.88, 45.02], [-5.76, 5.4, 44.85], [-5.82, 11.48, 44.85], [-1.6, 11.79, 44.39], [-3.53, 5.71, 44.39], [-4.79, 2.11, 44.31], [-6.8, 8.19, 44.32], [-3.32, 7.79, 43.62], [-1.81, 1.7, 43.62], [-6.07, 1.47, 43.55], [-5.51, 7.55, 43.55], [-1.34, 8.68, 43.14], [-3.79, 2.59, 43.13], [-3.79, 9.86, 43.03], [-1.35, 3.77, 43.03], [-5.52, 4.9, 42.63], [-6.07, 10.99, 42.62], [-1.81, 10.75, 42.55], [-3.32, 4.66, 42.55], [-6.8, 4.26, 41.86], [-4.79, 10.34, 41.86], [-3.53, 6.74, 41.79], [-1.6, 0.66, 41.79], [-5.82, 0.97, 41.32], [-5.77, 7.05, 41.32], [-7.42, 5.58, 41.14], [-4.17, 11.67, 41.14], [-6.47, 3.06, 40.84], [-5.12, 9.15, 40.84], [-1.89, 10.45, 40.37], [-3.24, 4.36, 40.37], [-0.94, 7.92, 40.06], [-4.19, 1.84, 40.07], [-2.53, 0.36, 39.89], [-2.59, 6.45, 39.89], [-4.83, 6.76, 39.42], [-6.76, 0.67, 39.42], [-1.56, 9.25, 39.35], [-3.57, 3.16, 39.35], [-6.55, 2.76, 38.66], [-5.04, 8.85, 38.66], [-2.85, 8.61, 38.59], [-2.29, 2.51, 38.59], [-4.57, 3.64, 38.17], [-7.02, 9.73, 38.17], [-7.01, 4.82, 38.07], [-4.57, 10.91, 38.07], [-2.29, 12.04, 37.66], [-2.84, 5.95, 37.66], [-5.04, 5.71, 37.59], [-6.55, 11.8, 37.59], [-3.57, 11.4, 36.89], [-1.56, 5.31, 36.89], [-6.76, 1.71, 36.82], [-4.83, 7.8, 36.82], [-2.65, 8.07, 36.34], [-2.51, 2.02, 36.36], [-4.2, 0.54, 36.19], [-0.93, 6.63, 36.16], [-3.23, 10.17, 35.91], [-1.88, 4.12, 35.87], [-5.17, 5.37, 35.42], [-6.45, 11.46, 35.41], [-4.14, 2.87, 35.21], [-7.44, 8.97, 34.95], [-5.82, 7.43, 34.86], [-5.83, 1.38, 34.94], [-1.62, 1.78, 34.42], [-3.59, 7.69, 34.41], [-4.73, 4.17, 34.46], [-6.76, 10.32, 34.32], [-3.15, 9.87, 33.74], [-1.72, 3.92, 33.65], [-5.99, 3.41, 33.73], [-5.41, 9.72, 33.6], [-1.29, 10.89, 33.14], [-3.72, 4.75, 33.33], [-3.72, 11.89, 33.2], [-1.41, 5.93, 32.73], [-5.67, 7.27, 32.36], [-6.14, 0.77, 32.73], [-1.88, 0.88, 32.55], [-3.38, 6.8, 32.54], [-6.75, 6.08, 31.91], [-4.74, 0.26, 32.07], [-3.48, 8.82, 31.91], [-1.3, 2.86, 31.91], [-5.86, 2.91, 31.55], [-5.37, 9.27, 31.46], [-8.12, 6.42, 31.07], [-4.02, 1.64, 31.61], [-5.85, 4.96, 31.21], [-4.96, 11.33, 30.88], [-9.0, 8.34, 50.24], [-9.04, 2.25, 50.24], [-7.79, 5.83, 50.36], [-10.24, 11.92, 50.37], [-9.04, 10.35, 49.62], [-9.0, 4.26, 49.62], [-11.03, 4.77, 49.43], [-0.55, 10.86, 49.43], [-8.14, 7.17, 49.54], [-9.9, 1.08, 49.54], [-0.27, 0.67, 48.7], [-11.32, 6.76, 48.7], [-9.14, 6.57, 48.34], [-8.91, 0.48, 48.35], [-11.23, 1.67, 48.76], [-0.35, 7.76, 48.75], [-0.62, 2.83, 48.05], [-10.96, 8.92, 48.05], [-8.67, 9.92, 47.44], [-9.37, 3.83, 47.44], [-11.53, 3.63, 47.66], [-0.05, 9.72, 47.66], [-10.02, 9.29, 46.78], [-8.02, 3.2, 46.78], [-0.21, 11.86, 46.84], [-11.38, 5.77, 46.84], [-9.07, 5.98, 46.27], [-8.97, 12.06, 46.28], [-10.64, 10.61, 46.07], [-7.4, 4.52, 46.07], [-9.76, 8.07, 45.79], [-8.29, 1.98, 45.79], [-11.58, 3.28, 45.37], [-12.91, 9.36, 45.37], [-10.6, 0.8, 45.01], [-0.99, 6.88, 45.02], [-12.22, 5.4, 44.85], [-12.28, 11.48, 44.85], [-8.06, 11.79, 44.39], [-9.98, 5.71, 44.39], [-11.25, 2.11, 44.31], [-0.34, 8.19, 44.32], [-9.78, 7.79, 43.62], [-8.27, 1.7, 43.62], [-12.53, 1.47, 43.55], [-11.97, 7.55, 43.55], [-7.79, 8.68, 43.14], [-10.25, 2.59, 43.13], [-10.24, 9.86, 43.03], [-7.8, 3.77, 43.03], [-11.98, 4.9, 42.63], [-12.53, 10.99, 42.62], [-8.27, 10.75, 42.55], [-9.78, 4.66, 42.55], [-0.34, 4.26, 41.86], [-11.24, 10.34, 41.86], [-9.99, 6.74, 41.79], [-8.06, 0.66, 41.79], [-12.28, 0.97, 41.32], [-12.22, 7.05, 41.32], [-0.96, 5.58, 41.14], [-10.62, 11.67, 41.14], [-0.01, 3.06, 40.84], [-11.58, 9.15, 40.84], [-8.34, 10.45, 40.37], [-9.7, 4.36, 40.37], [-7.4, 7.92, 40.06], [-10.64, 1.84, 40.07], [-8.99, 0.36, 39.89], [-9.05, 6.45, 39.89], [-11.29, 6.76, 39.42], [-0.3, 0.67, 39.42], [-8.02, 9.25, 39.35], [-10.03, 3.16, 39.35], [-0.09, 2.76, 38.66], [-11.5, 8.85, 38.66], [-9.3, 8.61, 38.59], [-8.74, 2.51, 38.59], [-11.02, 3.64, 38.17], [-0.56, 9.73, 38.17], [-0.56, 4.82, 38.07], [-11.03, 10.91, 38.07], [-8.75, 12.04, 37.66], [-9.3, 5.95, 37.66], [-11.49, 5.71, 37.59], [-0.09, 11.8, 37.59], [-10.03, 11.4, 36.89], [-8.01, 5.31, 36.89], [-0.3, 1.71, 36.82], [-11.28, 7.8, 36.82], [-9.03, 8.1, 36.42], [-9.01, 2.0, 36.39], [-10.67, 0.52, 36.17], [-7.36, 6.65, 36.24], [-9.64, 10.18, 35.93], [-8.37, 4.1, 35.91], [-11.5, 5.4, 35.46], [-12.89, 11.44, 35.38], [-10.65, 2.85, 35.16], [-1.08, 8.97, 34.9], [-12.16, 7.51, 34.92], [-12.32, 1.41, 34.93], [-8.11, 1.66, 34.48], [-9.9, 7.72, 34.54], [-11.13, 4.22, 34.44], [-0.31, 10.29, 34.29], [-9.63, 9.8, 33.78], [-8.13, 3.77, 33.76], [-12.46, 3.68, 33.65], [-11.89, 9.56, 33.65], [-7.79, 10.83, 33.17], [-10.05, 4.61, 33.28], [-10.27, 11.68, 32.99], [-7.47, 5.85, 33.39], [-11.77, 6.61, 32.97], [-12.59, 0.91, 32.74], [-8.41, 0.79, 32.63], [-9.61, 6.71, 32.72], [-0.06, 6.38, 31.91], [-11.29, 0.26, 31.99], [-9.87, 8.7, 32.0], [-7.87, 2.73, 31.96], [-12.21, 3.11, 31.57], [-11.73, 9.29, 31.38], [-0.29, 7.84, 31.25], [-10.44, 1.61, 31.69], [-12.54, 5.2, 30.84], [-11.81, 11.41, 30.81]], "largest_force_eV_per_A": 0.072}, "notes_on_the_results": {"warnings": ["r²SCAN all but closes InAs's gap, so its edges are less sure.", "The joined cell has rearranged, moving an atom of O in Lu₂SiO₅ by 1.5 Å, and another search could end elsewhere."]}, "run_times": ["structure search with the learned potential PET-MAD and D3 (388 atoms): 2,039 s on 16 vCPUs (AMD EPYC).", "r²SCAN+rVV10 potentials and edges of a bulk crystal in our DFT code (2 atoms): 4 s on 16 vCPUs (AMD EPYC).", "HSE06 band edges of a bulk crystal in our DFT code (2 atoms): 6 s on 16 vCPUs (AMD EPYC).", "r²SCAN+rVV10 potentials and edges of a bulk crystal in our DFT code (32 atoms): 26 s on 16 vCPUs (AMD EPYC).", "HSE06 band edges of a bulk crystal in our DFT code (32 atoms): 62 s on 60 vCPUs (AMD EPYC).", "r²SCAN+rVV10 relaxation of a slab in our DFT code (388 atoms): 3,704 s on 60 vCPUs (AMD EPYC).", "r²SCAN+rVV10 single point of a slab in our DFT code (388 atoms): 1,096 s on 60 vCPUs (AMD EPYC).", "r²SCAN+rVV10 relaxation of a slab in our DFT code (132 atoms): 349 s on 16 vCPUs (AMD EPYC).", "r²SCAN+rVV10 single point of a slab in our DFT code (132 atoms): 175 s on 16 vCPUs (AMD EPYC).", "r²SCAN+rVV10 relaxation of a slab in our DFT code (256 atoms): 4,154 s on 16 vCPUs (Intel Xeon).", "r²SCAN+rVV10 single point of a slab in our DFT code (256 atoms): 796 s on 16 vCPUs (AMD EPYC)."]}